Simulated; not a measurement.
{"property": "local vibrational modes of a defect", "host": "4H-SiC", "formula": "SiC", "defect": "Mg on a site of Si paired with S on a site of C", "symbol": "Mg_Si–S_C", "charge": "0", "space_group_of_the_host": "P6_3mc", "series": ["Local modes of Mg on a site of Si paired with another defect, in 4H-SiC", "Local modes of Mg_Si–S_C in 4H-SiC, by charge", "Local modes of Mg_Si–S_C(0) across hosts"], "method": "Every value is calculated by DFT, and not measured, in the plane-wave PAW program VASP 6.6.1, and is in the meta-GGA r²SCAN unless it's under another method's name. The cell has 96 sites, on the lattice of r²SCAN in our DFT code, with one mean-value k-point, a cutoff of 500 eV and the PAW files C_GW_new, Mg, S_GW and Si. Each run began with a rough one in PBEsol. The form and spin that it starts from were the lowest at this charge in HSE06, in a search of many sites, shapes and spins in our DFT code, on an earlier build, in which this charge is stable for some Fermi levels. That leaves out states whose carrier spreads into the host's bands. Such a search misses a lower form in about 4% of cases. r²SCAN relaxed that start, and moved the light atom (Mg#1) by ±0.02 Å along three axes. The other force constants began as the perfect supercell's in r²SCAN, with guessed springs for new bonds. Those that a local mode needs were then calculated, by further moves along it, until at least 95% of it lay along calculated moves. That analysis is by our own code. To compare methods, the screened hybrid HSE06 and the GGAs PBEsol and RPBE were each set to relax the defect in that cell, and to move it there along the highest of those modes, up to three (only the highest of a degenerate set), allowing for a small change in their shape. All keep that one lattice. Each method's own would change its values. There is no dispersion term, spin–orbit coupling, temperature or zero-point expansion of the lattice.", "lab_check": "For modes of heavier atoms, r²SCAN passed a check against 45 measured lines in semiconductors, with none in an oxide. It found no mode for one. Its harmonic values of the rest were 2.0% off on average and 9% at worst, and its changes between defects in one host were 8% off, with the right sign in 269 of the 270 that were over 3%. HSE06 was about 2% off, and PBEsol and RPBE 3 to 4% too low. Over both H and heavier atoms, 45 isotope shifts were 4.6% off. Most of the measured lines were read in abstracts, reviews and tables, and no mode in a gap of the host's bands was among them.", "known_error": "In 95 defects in oxides, nitrides and other crystals with wide gaps, a cell of about twice this size changed local modes by 0.5% on average and 2.6% at most, but for one that relaxed otherwise. A 2×2×2 k-mesh changed those of about 120 defects by 0.2% on average and 3% at most. Harder PAW files at 950 eV changed 115 defects' modes by 0.5% on average and 7% at most. Moving every atom changed three defects' by at most 0.2%. A mode near a band's edge can count as local in one cell and not in another, and one can be missed if it's weakly localised, above all in a gap, or if it lies mostly on a displaced neighbour. Under 1,000 cm⁻¹ HSE06's values, which come from its forces, are now and then rough. ", "definitions": "A local mode here lies outside the perfect crystal's phonon bands (over 1% above their top, or in a gap and 2.5% clear of them), and has at least 30% of its kinetic energy on the light atoms and their neighbours. The defect's other atoms may have modes of their own, which are given apart, and only where they were calculated and lie over 2% above the bands. The point group is that of the atoms within about 3 Å of the defect, to 0.05 Å. Modes that it makes degenerate are given as one, at their mean, since the cell's shape and its k-points can split them, and can lower the point group too. Wavenumbers are harmonic unless they're called anharmonic, and are for each element's commonest isotope. Whether a mode shows in infrared absorption or Raman scattering isn't calculated. A light atom's force constants and own wavenumbers are with every other atom held, along its three principal axes, and aren't lines of a spectrum. Its quartiles are those of the wavenumbers among which its kinetic energy along that axis is shared once all atoms move. Inside the host's bands these are rough, since they rest mostly on the perfect crystal's force constants, and are no sharp lines. A small v is a vacancy.", "notes": ["PBEsol has no value for a mode that may mix strongly with others in that method, or that it found unstable."], "structure_in_r²SCAN": {"shape": "One Mg lies 0.50 Å from a 4-fold site of Si, with 4 C at 2.02 to 2.60 Å and 1 S at 2.34 Å. One S lies on a 4-fold site of C, with 3 Si at 2.15 Å and 1 Mg at 2.34 Å. Those two atoms are 2.34 Å apart.", "point_group": "C3v", "atoms_Å": {"Mg#1": "0.000 0.000 0.000", "C#2": "-0.001 -2.013 -0.203", "C#3": "-1.745 1.007 -0.201", "C#4": "1.744 1.008 -0.203", "S#5": "0.002 -0.002 2.336", "C#6": "0.000 -0.002 -2.595", "Si#7": "-0.001 -1.842 -2.021", "Si#8": "-1.598 0.919 -2.019"}, "largest_force_left_eV/Å": 0.007}, "electrons_in_r²SCAN": {"net_spin_μB": 0, "least_gap_within_one_spin_at_the_k_point_eV": 2.44, "energies_of_other_net_spins_above_it_unrelaxed_eV": {"2 μB": 2.52}}, "top_of_the_host's_phonon_bands_in_r²SCAN": "956 cm⁻¹, from the force constants of a perfect cell of 160 sites. Those lack the long-range field of the longest longitudinal optical waves, which may lie higher, or in a gap. Without that field a gap among the optical bands can also close, and a mode in it then isn't listed.", "local_modes": [{"r²SCAN_wavenumber_cm⁻¹": 978, "degeneracy": 2, "split_in_this_cell_into_cm⁻¹": [979, 977], "lies": "2% above the host's phonon bands, but so near them that the longest longitudinal optical waves, which the cell lacks, may reach it", "motion": "It's mostly a motion of other atoms, with under a tenth of its kinetic energy on Mg#1.", "shares_of_its_kinetic_energy": {"C#3": 0.23, "C#4": 0.2, "C#2": 0.2}, "by_method_cm⁻¹": {"r²SCAN": 979, "HSE06": 984, "PBEsol": 964, "RPBE": 970}, "methods'_range_as_%_of_their_mean": 2.0}, {"r²SCAN_wavenumber_cm⁻¹": 716, "degeneracy": 2, "split_in_this_cell_into_cm⁻¹": [717, 715], "lies": "in the gap between the host's phonon bands, from 627 to 740 cm⁻¹", "motion": "It's mostly a motion of other atoms, with under a tenth of its kinetic energy on Mg#1.", "shares_of_its_kinetic_energy": {"C#6": 0.43, "C#2": 0.08, "C#4": 0.07, "C#3": 0.05, "Mg#1": 0.05, "Si#8": 0.04, "Si#7": 0.04}, "isotopes_in_r²SCAN": [{"change": "²⁶Mg in place of ²⁴Mg at Mg#1", "wavenumber_cm⁻¹": 714, "shift_cm⁻¹": -1.6}], "by_method_cm⁻¹": {"r²SCAN": 717, "HSE06": 718, "RPBE": 710}, "methods'_range_as_%_of_their_mean": 1.1}, {"r²SCAN_wavenumber_cm⁻¹": 696, "degeneracy": 1, "lies": "in the gap between the host's phonon bands, from 627 to 740 cm⁻¹", "motion": "It's mostly a motion of other atoms, with under a tenth of its kinetic energy on Mg#1.", "shares_of_its_kinetic_energy": {"C#4": 0.19, "C#3": 0.18, "C#2": 0.18, "C#6": 0.16, "Si#8": 0.02}, "moves_for_a_longest_of_1": {"Mg#1": "0.00 -0.01 0.09", "C#2": "0.01 -0.85 -0.47", "C#3": "-0.75 0.43 -0.49", "C#4": "0.76 0.43 -0.49", "C#6": "0.00 0.01 0.91", "Si#7": "0.00 0.09 0.19", "Si#8": "0.08 -0.05 0.19"}, "changes_of_bonds_with_those_moves": {"Mg#1–C#2": 0.9, "Mg#1–C#3": 0.92, "Mg#1–C#4": 0.93, "Mg#1–C#6": -0.83}, "by_method_cm⁻¹": {"r²SCAN": 696, "HSE06": 698, "PBEsol": 682, "RPBE": 686}, "methods'_range_as_%_of_their_mean": 2.4}], "light_atoms_in_r²SCAN": [{"atom": "Mg#1", "neighbours_Å": {"C#2": 2.023, "C#3": 2.024, "C#4": 2.024, "S#5": 2.336, "C#6": 2.595}, "principal_axes": [{"axis": "-0.21 -0.98 0.00", "force_constant_eV/Å²": 18.5, "own_wavenumber_cm⁻¹": 458, "quartiles_cm⁻¹": [250, 360, 550]}, {"axis": "-0.98 0.21 0.00", "force_constant_eV/Å²": 18.5, "own_wavenumber_cm⁻¹": 458, "quartiles_cm⁻¹": [260, 360, 550]}, {"axis": "0.00 0.00 1.00", "force_constant_eV/Å²": 11.2, "own_wavenumber_cm⁻¹": 356, "quartiles_cm⁻¹": [180, 380, 460]}]}], "bonds_by_method_Å": {"mean from Mg#1 to C#2, C#3 and C#4": {"r²SCAN": 2.024, "HSE06": 2.026, "PBEsol": 2.026, "RPBE": 2.025}}, "host_crystal": {"primitive_cell_Å": ["3.0779 0.0000 0.0000", "-1.5390 2.6655 0.0000", "0.0000 0.0000 10.0772"], "supercell_matrices": {"96 sites": [[4, 2, 0], [-2, 2, 0], [1, 2, 1]]}}, "run_times": ["r²SCAN relaxation, force constants and local modes, in VASP, in the small cell (96 atoms): 11,920 s on 16 vCPUs (AMD EPYC).", "HSE06 relaxation and displacements, in VASP, in the small cell (96 atoms): 1,204 s on 32 vCPUs (Intel Xeon).", "PBEsol relaxation and displacements, in VASP, in the small cell (96 atoms): 318 s on 16 vCPUs (Intel Xeon).", "RPBE relaxation and displacements, in VASP, in the small cell (96 atoms): 344 s on 16 vCPUs (AMD EPYC).", "r²SCAN single point at another spin, in VASP, in the small cell (96 atoms): 186 s on 16 vCPUs (AMD EPYC)."]}